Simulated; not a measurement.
{"material": "Pmmm KAuO₂(011) on I4/mmm La₂O₂Te(101)", "family": "junctions of semiconductors and insulators", "design": {"substrate": "La2O2Te", "film": "KAuO2", "fit": 1}, "method": "One abrupt interface between two stoichiometric slabs in vacuum, at 0 K, with the film strained to the substrate. Indices are on the axes of each space group's standard setting. Each crystal was relaxed beforehand in r²SCAN+rVV10 in VASP. The learned potential PET-MAD ranked its faces and endings, and with D3 chose the arrangement, and but for magnetic metals and some other magnets set the film's thinning and inner displacements and each slab's far face, which DFT holds as they are. r²SCAN+rVV10 in our DFT code (PAW, 480 eV, dipole correction) relaxed up to 6 Å on each side of the interface, and the same atoms of each slab alone, for up to three pairs of endings. The values are those of the pair with the highest work of separation less the cost of its two cuts, which is the potential's less what the bare slabs gain in DFT. Band edges are those of the unstrained bulk crystals in HSE06, plus any spin–orbit shift from r²SCAN in VASP, lined up by the atoms' potentials in each slab's middle, and followed to the interface along any field there.", "check_against_measurements": {"summary": "The valence offsets were compared with published measurements on 103 pairs, whatever face was measured, and the conduction offsets on 40, many of them derived from measured gaps. They were 0.91 and 0.93 eV off (root mean square). Half of the valence offsets were within 0.38 eV, but 19 missed by over 1 eV, and the worst by 3.9 eV. Sorted afterwards, those with a face that is said to be made neutral by a partly filled plane, or with a warning of a field, did no better than predicting no change, and those with a gap of over 6 eV were about 1.2 eV off. The work and the dipole are unchecked. About a fifth of the library was added after this comparison: most of its magnets, ordered alloys and semimetals, every crystal of over 24 atoms, and those with Pr, Nd or a noble gas.", "properties": {"valence offset": {"bar": "missed, with a mean error in a change of 0.92 eV, against a bar of 0.35 and 1.76 for predicting no change", "least_change_taken_as_resolved": "0.95 eV"}, "conduction offset": {"bar": "missed, with a mean error in a change of 0.70 eV, against a bar of 0.35 and 1.42 for predicting no change", "least_change_taken_as_resolved": "0.95 eV"}}}, "known_limit": "Our DFT code often warns that a k-mesh, which is shifted off Γ, lacks the crystal's symmetry. For 107 bulk crystals with that warning, the HSE06 gaps were within 0.1 eV of VASP's. Its effect on the slabs is untested.", "warnings": ["Nothing tests how far the two crystals would react in time, or whether this interface could be grown. Other faces, endings or oxygen contents can give very different values."], "caution": "Some of these results are doubtful; see the notes after them.", "substrate": {"formula": "La2O2Te", "space_group": "I4/mmm", "lattice_lengths_A": [4.113, 4.113, 13.07], "face": "(101)", "cells_in_the_ending": 1, "outer_planes_before_relaxing": "La, O at 0.4 Å, Te at 1.3 Å, O at 2.3 Å", "on_the_relaxed_bare_face": "each element's outermost atom lies at a depth of 0.0 Å for La, 0.1 Å for O and 1.1 Å for Te", "hse06_gap_eV": 2.62, "r2scan_rvv10_gap_without_spin_orbit_coupling_eV": 2.46, "spin_orbit_coupling_included": true, "bare_ionisation_energy_eV": 2.99, "bare_electron_affinity_eV": 0.37}, "film": {"formula": "KAuO2", "space_group": "Pmmm", "lattice_lengths_A": [3.025, 3.519, 5.806], "face": "(011)", "cells_in_the_ending": 1, "outer_planes_before_relaxing": "O, KAu at 0.7 Å, O at 1.4 Å", "on_the_relaxed_bare_face": "each element's outermost atom lies at a depth of 0.0 Å for O, 0.4 Å for Au and 0.5 Å for K", "note": "The lattice lengths are the unstrained crystal's, and the bare levels the strained film's.", "hse06_gap_eV": 2.9, "r2scan_rvv10_gap_without_spin_orbit_coupling_eV": 1.52, "spin_orbit_coupling_included": true, "bare_ionisation_energy_eV": 6.01, "bare_electron_affinity_eV": 3.11}, "fit": "4 cells of KAuO₂(011) on 3 of La₂O₂Te(101), with [21-1] along [1-3-1], in 84.5 Å² and 203 atoms; the film is strained by +2.0% and +0.9% in the plane and −0.4% along its normal", "values": {"valence_offset_eV": -2.22, "conduction_offset_eV": -1.94, "work_of_separation_J_per_m2": 0.8, "shortest_distance_across_A": 2.53, "interface_dipole_eV": 0.81, "alignment": "staggered (type II), with the lower conduction edge in KAuO₂ and the higher valence edge in La₂O₂Te"}, "standard_errors": {}, "definitions": {"valence_offset_eV": "The film's valence edge less the substrate's.", "conduction_offset_eV": "The film's conduction edge less the substrate's.", "work_of_separation_J_per_m2": "The energy to part the interface into two relaxed slabs, with the film still strained.", "shortest_distance_across_A": "The shortest distance between an atom of the substrate and one of the film.", "interface_dipole_eV": "How far joining raises the film's levels against the substrate's, from where a common vacuum level puts them."}, "search": ["the learned potential PET-MAD, with D3's dispersion, relaxed 32 placings, and has a work of separation of 0.95 J/m² for this one", "La₂O₂Te ends, before relaxing and in one cell of its face, in La, O at 0.4 Å, Te at 1.3 Å, O at 2.3 Å", "KAuO₂ ends, before relaxing and in one cell of its face, in O, KAu at 0.7 Å, O at 1.4 Å"], "other_endings": [], "bonding": "shortest distance across 2.53 Å (O–La, the film's atom first); contacts within 1.17 times their covalent radii and 0.7 Å of both atoms' shortest: O–La 4.7 per nm² at 2.53–2.90 Å, Au–La 2.4 per nm² at 3.12–3.22 Å, K–Te 3.5 per nm² at 3.85–3.97 Å", "structure": {"cell_A": [[-6.17, -6.851, 0.0], [6.17, -6.851, 0.0], [0.0, 0.0, 56.0]], "symbols": "La O Te O La La O Te O La La O Te O La La O Te O La La O Te O La La O Te O La La O Te O La La O Te O La La O Te O La La O Te O La La O Te O La La O Te O La La O Te O La La O Te O La La O Te O La O K Au O O K Au O O K Au O O K Au O O K Au O O K Au O O K Au O O K Au O O K Au O O K Au O O K Au O O K Au O O K Au O O K Au O O K Au O O K Au O O K Au O O K Au O O K Au O O K Au O O K Au O O K Au O O K Au O O K Au O O K Au O O K Au O O K Au O O K Au O O K Au O O K Au O O K Au O O K Au O", "substrate_atoms": 75, "positions_from_the_learned_potential_A": [[-2.06, -6.45, 6.91], [-0.0, -5.45, 7.05], [4.11, -8.89, 7.97], [-2.06, -5.72, 9.01], [0.0, -4.55, 9.26], [-0.0, -0.61, 10.65], [-0.0, -6.27, 10.95], [-2.06, -3.15, 11.92], [-0.0, -0.03, 12.9], [0.0, -5.74, 13.26], [-0.0, -1.79, 14.5], [4.11, -7.5, 14.86], [-2.06, -4.38, 15.84], [-0.0, -1.26, 16.82], [4.11, -6.98, 17.18], [-0.0, -3.02, 18.43], [4.11, -8.73, 18.79], [-2.06, -5.62, 19.77], [-0.01, -2.47, 20.71], [4.11, -8.17, 21.07], [-0.01, -4.2, 22.45], [-2.06, -3.02, 22.66], [-2.06, -6.75, 23.72], [-0.01, -3.39, 24.6], [-2.06, -2.31, 24.87], [2.06, -6.45, 6.91], [4.11, -5.45, 7.05], [-4.11, -8.89, 7.97], [2.06, -5.72, 9.01], [-2.06, -11.4, 9.26], [-2.06, -7.46, 10.65], [4.11, -6.27, 10.95], [2.06, -3.15, 11.92], [-2.06, -6.88, 12.9], [4.11, -5.74, 13.26], [-2.06, -8.64, 14.5], [-4.11, -7.5, 14.86], [2.06, -4.38, 15.84], [-2.06, -8.12, 16.82], [-4.11, -6.98, 17.18], [-2.06, -9.87, 18.43], [-4.11, -8.73, 18.79], [2.06, -5.62, 19.77], [-2.05, -9.33, 20.7], [-4.12, -8.18, 21.06], [-2.05, -11.06, 22.42], [2.06, -3.07, 22.61], [2.04, -6.72, 23.76], [-2.05, -10.25, 24.58], [2.06, -2.37, 24.82], [-0.0, -13.3, 6.91], [-4.11, -5.45, 7.05], [0.0, -8.89, 7.97], [0.0, -12.57, 9.01], [2.06, -11.4, 9.26], [2.06, -7.46, 10.65], [-4.11, -6.27, 10.95], [-0.0, -10.0, 11.92], [2.06, -6.88, 12.9], [-4.11, -5.74, 13.26], [2.06, -8.64, 14.5], [0.0, -7.5, 14.86], [0.0, -11.23, 15.84], [2.06, -8.12, 16.82], [0.0, -6.98, 17.18], [2.06, -9.87, 18.43], [-0.0, -8.73, 18.79], [-0.0, -12.47, 19.77], [2.07, -9.32, 20.71], [0.0, -8.18, 21.06], [2.07, -11.05, 22.45], [0.0, -9.92, 22.61], [0.01, -13.57, 23.76], [2.07, -10.24, 24.59], [0.0, -9.21, 24.83], [-3.65, -4.55, 49.09], [0.98, -6.68, 48.57], [0.98, -10.17, 48.67], [2.52, -8.93, 48.21], [2.52, -6.44, 46.24], [0.98, -8.72, 45.67], [0.98, -12.15, 45.59], [-3.65, -4.15, 44.97], [2.52, -8.28, 43.38], [0.98, -10.62, 42.65], [0.98, -7.19, 42.65], [-3.65, -6.1, 41.92], [2.52, -10.12, 40.38], [0.98, -12.46, 39.65], [0.98, -9.03, 39.65], [2.52, -7.94, 38.93], [-3.65, -5.11, 37.38], [0.98, -7.45, 36.66], [0.98, -10.87, 36.65], [2.52, -9.78, 35.93], [2.52, -6.95, 34.38], [0.98, -9.29, 33.66], [-5.19, -5.86, 33.66], [-3.65, -4.77, 32.93], [2.52, -8.87, 31.29], [0.98, -11.21, 30.73], [0.98, -7.74, 30.6], [2.52, -6.6, 29.91], [2.52, -10.77, 28.42], [-5.21, -6.13, 27.62], [1.03, -9.55, 27.83], [2.6, -8.44, 27.18], [-0.56, -11.4, 49.09], [-2.1, -6.68, 48.57], [-2.11, -10.17, 48.67], [-0.56, -8.93, 48.21], [-0.57, -6.44, 46.24], [-2.11, -8.72, 45.67], [4.06, -5.3, 45.59], [-0.56, -11.0, 44.97], [-0.56, -8.28, 43.38], [-2.11, -10.62, 42.65], [-2.11, -7.19, 42.65], [-0.56, -12.95, 41.92], [-0.56, -10.12, 40.38], [4.06, -5.61, 39.65], [-2.11, -9.03, 39.65], [-0.56, -7.94, 38.93], [-0.56, -11.96, 37.38], [-2.11, -7.45, 36.66], [-2.11, -10.87, 36.65], [-0.56, -9.78, 35.93], [-0.56, -6.95, 34.38], [-2.11, -9.29, 33.66], [4.06, -5.86, 33.66], [-0.56, -11.62, 32.93], [-0.56, -8.88, 31.28], [-2.11, -11.19, 30.71], [-2.1, -7.75, 30.59], [-0.56, -6.62, 29.9], [-0.56, -10.73, 28.28], [4.07, -6.11, 27.6], [-2.1, -9.53, 27.74], [-0.5, -8.39, 27.15], [-0.56, -4.55, 49.09], [4.07, -6.68, 48.57], [-2.11, -3.32, 48.67], [-0.56, -2.08, 48.21], [5.6, -6.44, 46.24], [4.06, -8.72, 45.67], [-2.11, -5.3, 45.59], [-0.56, -4.15, 44.97], [-0.56, -1.43, 43.38], [-2.11, -3.76, 42.65], [4.06, -7.19, 42.65], [-0.56, -6.1, 41.92], [-0.56, -3.27, 40.38], [-2.11, -5.61, 39.65], [4.06, -9.03, 39.65], [-0.56, -1.09, 38.93], [-0.56, -5.11, 37.38], [4.06, -7.45, 36.66], [-2.11, -4.02, 36.65], [-0.56, -2.93, 35.93], [5.6, -6.95, 34.38], [-2.11, -2.44, 33.66], [-2.11, -5.86, 33.66], [-0.56, -4.77, 32.93], [-0.57, -2.01, 31.29], [-2.1, -4.38, 30.76], [4.07, -7.73, 30.6], [5.61, -6.6, 29.91], [-0.55, -3.92, 28.41], [-2.1, -6.16, 27.59], [-2.11, -2.73, 27.94], [-0.64, -1.59, 27.18], [2.52, -4.55, 49.09], [-5.19, -6.68, 48.57], [0.98, -3.32, 48.67], [-3.65, -8.93, 48.21], [-3.65, -6.44, 46.24], [0.98, -1.87, 45.67], [0.98, -5.3, 45.59], [2.52, -4.15, 44.97], [-3.65, -8.28, 43.38], [0.98, -3.76, 42.65], [-5.19, -7.19, 42.65], [2.52, -6.1, 41.92], [2.52, -3.27, 40.38], [0.98, -5.61, 39.65], [0.98, -2.18, 39.65], [-3.65, -7.94, 38.93], [2.52, -5.11, 37.38], [-5.19, -7.45, 36.66], [0.98, -4.02, 36.65], [2.52, -2.93, 35.93], [-3.65, -6.95, 34.38], [0.98, -2.44, 33.66], [0.98, -5.86, 33.66], [2.52, -4.77, 32.93], [-3.65, -8.88, 31.28], [0.98, -4.35, 30.73], [-5.19, -7.74, 30.6], [-3.65, -6.62, 29.9], [2.52, -3.87, 28.27], [1.01, -6.13, 27.62], [0.94, -2.7, 27.82], [-3.69, -8.39, 27.15]], "relaxed_positions_A": [[-2.06, -6.45, 6.91], [-0.0, -5.45, 7.05], [4.11, -8.89, 7.97], [-2.06, -5.72, 9.01], [0.0, -4.55, 9.26], [-0.0, -0.61, 10.65], [-0.0, -6.27, 10.95], [-2.06, -3.15, 11.92], [0.0, -0.03, 12.9], [0.0, -5.74, 13.26], [0.0, -1.79, 14.5], [4.11, -7.5, 14.86], [-2.06, -4.38, 15.84], [0.0, -1.26, 16.82], [4.11, -6.98, 17.18], [0.0, -3.02, 18.43], [4.11, -8.73, 18.79], [-2.06, -5.62, 19.77], [-0.01, -2.46, 20.73], [4.11, -8.16, 21.06], [-0.01, -4.2, 22.44], [-2.06, -3.02, 22.67], [-2.06, -6.73, 23.8], [-0.01, -3.39, 24.62], [-2.06, -2.33, 24.88], [2.06, -6.45, 6.91], [4.11, -5.45, 7.05], [-4.11, -8.89, 7.97], [2.06, -5.72, 9.01], [-2.06, -11.4, 9.26], [-2.06, -7.46, 10.65], [4.11, -6.27, 10.95], [2.06, -3.15, 11.92], [-2.06, -6.88, 12.9], [4.11, -5.74, 13.26], [-2.06, -8.64, 14.5], [-4.11, -7.5, 14.86], [2.06, -4.38, 15.84], [-2.06, -8.12, 16.82], [-4.11, -6.98, 17.18], [-2.06, -9.87, 18.43], [-4.11, -8.73, 18.79], [2.06, -5.62, 19.77], [-2.06, -9.32, 20.73], [-4.11, -8.17, 21.06], [-2.06, -11.06, 22.41], [2.06, -3.06, 22.63], [2.05, -6.69, 23.82], [-2.05, -10.27, 24.61], [2.06, -2.39, 24.85], [-0.0, -13.3, 6.91], [-4.11, -5.45, 7.05], [0.0, -8.89, 7.97], [0.0, -12.57, 9.01], [2.06, -11.4, 9.26], [2.06, -7.46, 10.65], [-4.11, -6.27, 10.95], [0.0, -10.0, 11.92], [2.06, -6.88, 12.9], [-4.11, -5.74, 13.26], [2.06, -8.64, 14.5], [0.0, -7.5, 14.86], [0.0, -11.23, 15.84], [2.06, -8.12, 16.82], [0.0, -6.98, 17.18], [2.06, -9.87, 18.43], [0.0, -8.73, 18.79], [0.0, -12.47, 19.77], [2.06, -9.31, 20.73], [0.0, -8.16, 21.06], [2.07, -11.05, 22.44], [-0.0, -9.91, 22.63], [0.01, -13.55, 23.82], [2.07, -10.24, 24.62], [-0.01, -9.24, 24.85], [-3.64, -4.55, 49.12], [0.99, -6.68, 48.6], [0.98, -10.18, 48.69], [2.52, -8.94, 48.24], [2.52, -6.45, 46.26], [0.98, -8.73, 45.7], [0.98, -12.16, 45.62], [-3.65, -4.16, 44.99], [2.52, -8.29, 43.4], [0.98, -10.62, 42.68], [0.98, -7.2, 42.67], [-3.65, -6.1, 41.95], [2.52, -10.13, 40.41], [0.98, -12.46, 39.68], [0.98, -9.04, 39.68], [2.52, -7.94, 38.95], [-3.65, -5.12, 37.41], [0.98, -7.45, 36.68], [0.98, -10.88, 36.68], [2.52, -9.78, 35.96], [2.52, -6.96, 34.41], [0.98, -9.29, 33.68], [-5.19, -5.87, 33.68], [-3.65, -4.77, 32.96], [2.52, -8.86, 31.35], [0.97, -11.22, 30.72], [0.98, -7.75, 30.66], [2.52, -6.62, 29.98], [2.52, -10.83, 28.49], [-5.2, -6.18, 27.61], [1.04, -9.6, 27.87], [2.6, -8.46, 27.26], [-0.56, -11.41, 49.12], [-2.1, -6.68, 48.6], [-2.1, -10.18, 48.69], [-0.56, -8.94, 48.24], [-0.56, -6.45, 46.26], [-2.11, -8.73, 45.7], [4.07, -5.31, 45.62], [-0.56, -11.01, 44.99], [-0.56, -8.29, 43.4], [-2.11, -10.62, 42.68], [-2.1, -7.2, 42.67], [-0.56, -12.95, 41.95], [-0.56, -10.13, 40.41], [4.06, -5.61, 39.68], [-2.1, -9.04, 39.68], [-0.56, -7.94, 38.95], [-0.56, -11.97, 37.41], [-2.11, -7.45, 36.68], [-2.1, -10.88, 36.68], [-0.56, -9.78, 35.96], [-0.56, -6.96, 34.41], [-2.11, -9.29, 33.68], [4.07, -5.87, 33.68], [-0.56, -11.63, 32.96], [-0.56, -8.88, 31.35], [-2.1, -11.2, 30.68], [-2.1, -7.76, 30.66], [-0.57, -6.64, 29.98], [-0.52, -10.78, 28.35], [4.07, -6.12, 27.56], [-2.1, -9.57, 27.79], [-0.47, -8.42, 27.2], [-0.56, -4.55, 49.12], [4.07, -6.68, 48.6], [-2.1, -3.33, 48.69], [-0.56, -2.09, 48.24], [5.61, -6.45, 46.26], [4.06, -8.73, 45.7], [-2.1, -5.31, 45.62], [-0.56, -4.16, 44.99], [-0.56, -1.44, 43.4], [-2.11, -3.77, 42.68], [4.07, -7.2, 42.67], [-0.56, -6.1, 41.95], [-0.56, -3.28, 40.41], [-2.11, -5.61, 39.68], [4.07, -9.04, 39.68], [-0.56, -1.09, 38.95], [-0.56, -5.12, 37.41], [4.06, -7.45, 36.68], [-2.1, -4.03, 36.68], [-0.56, -2.93, 35.96], [5.61, -6.96, 34.41], [-2.11, -2.44, 33.68], [-2.1, -5.87, 33.68], [-0.56, -4.77, 32.96], [-0.56, -2.01, 31.35], [-2.1, -4.39, 30.75], [4.07, -7.74, 30.66], [5.61, -6.62, 29.98], [-0.56, -3.98, 28.48], [-2.1, -6.22, 27.62], [-2.11, -2.78, 27.97], [-0.65, -1.61, 27.24], [2.52, -4.55, 49.12], [-5.18, -6.68, 48.6], [0.98, -3.33, 48.69], [-3.64, -8.94, 48.24], [-3.65, -6.45, 46.26], [0.98, -1.87, 45.7], [0.98, -5.31, 45.62], [2.52, -4.16, 44.99], [-3.65, -8.29, 43.4], [0.98, -3.77, 42.68], [-5.19, -7.2, 42.67], [2.52, -6.1, 41.95], [2.52, -3.28, 40.41], [0.98, -5.61, 39.68], [0.98, -2.19, 39.68], [-3.65, -7.94, 38.95], [2.52, -5.12, 37.41], [-5.19, -7.45, 36.68], [0.98, -4.03, 36.68], [2.52, -2.93, 35.96], [-3.65, -6.96, 34.41], [0.98, -2.44, 33.68], [0.98, -5.87, 33.68], [2.52, -4.77, 32.96], [-3.65, -8.88, 31.35], [0.99, -4.36, 30.72], [-5.19, -7.75, 30.66], [-3.64, -6.64, 29.98], [2.49, -3.92, 28.34], [1.0, -6.18, 27.61], [0.92, -2.75, 27.86], [-3.73, -8.42, 27.2]], "largest_force_eV_per_A": 0.035}, "notes_on_the_results": {"warnings": ["The slab of La₂O₂Te carries a field, by which its levels are put 0.21 eV higher at the interface than in its middle. The values are less sure for that.", "The joined cell has next to no gap in r²SCAN, so the offsets depend on how the states there are filled."]}, "run_times": ["structure search with the learned potential PET-MAD and D3 (203 atoms): 460 s on 16 vCPUs (AMD EPYC).", "r²SCAN+rVV10 potentials and edges of a bulk crystal in our DFT code, 2 runs (4 to 5 atoms): 5 to 6 s each on 16 vCPUs (AMD EPYC).", "HSE06 band edges of a bulk crystal in our DFT code, 2 runs (4 to 5 atoms): 8 to 17 s each on 16 vCPUs (Intel Xeon).", "r²SCAN+rVV10 relaxation of a slab in our DFT code, 3 runs (75 to 203 atoms): 85 to 1,062 s each on 16 vCPUs (Intel Xeon).", "r²SCAN+rVV10 single point of a slab in our DFT code, 3 runs (75 to 203 atoms): 62 to 539 s each on 16 vCPUs (Intel Xeon)."]}